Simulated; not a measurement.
{"subject": "Diffusion of C as an interstitial along the Σ5 (310)[001] symmetric tilt boundary of CuAl2 (θ phase)", "series": ["Interstitials diffusing along the Σ5 (310)[001] symmetric tilt boundary of CuAl2 (θ phase), in which the moving element changes", "Diffusion of C as an interstitial along grain boundaries of CuAl2 (θ phase), in which the boundary changes"], "method": "Plane-wave PAW r²SCAN, at a cutoff of 450 eV, with no spin–orbit coupling, zero-point energy, tunnelling or entropy. The periodic cell has 168 sites and one defect, 9.6 Å from its images. Its size is fixed, as are the atoms at its second boundary, 13.4 Å away. The perfect crystal's cell has 96 sites, and meshes that are about as dense. A learned potential proposed the defect's forms and the hops between them, some of several atoms at once, within about 4.5 Å of the boundary. An optimiser of ours then relaxed on r²SCAN's forces the forms that might be lowest, and the forms and saddles of the lowest routes, aiming at 0.03 eV/Å, on 4 k-points and with a Gaussian smearing of 0.25 eV. Those runs had no spin. For some lesser hop it found only a path that stays under the route's top, and no saddle. Hops in which atoms pass from site to site in a ring round the cell, or that take an antisite about half its width from the rest of the defect, were left out. Each relaxed hop was traced from end to end, in steps that move no atom by more than about 1 Å, so a short one may have no points but its ends and its top. No frequencies were calculated. Each energy is a single point on 23 k-points, with a search for lower electronic states, extrapolated from a smearing of 0.15 eV. There the program solves a few k-points and interpolates to the rest, and the search's trials take a coarser mesh. The other methods are such single points on r²SCAN's deciding structures, on 23 k-points, scaled to their own volume of CuAl2: PBEsol (390 eV, lengths × 1.0011) and RPBE (390 eV, lengths × 1.0199). Lengths, charges and moments are r²SCAN's. A route is a chain of hops that carries C on without end, at least partly along the named direction, and its migration barrier is its highest point over that defect's lowest form. Each migration barrier counts from the lowest state in its own cell, so where the boundary binds the mover it can have a higher one than the crystal and still carry more.", "known_errors": "In random cases without a gap, a second search, twice as hard and on another potential, changed the easiest direction's value by 0.03 eV on average (2% of the mean value), and by over 0.1 eV in 4 of 32, and the other direction's by 0.02 eV on average (1% of the mean value), and by over 0.1 eV in 3 of 32. In tests, mostly of metals' grain boundaries, a new search in a cell of about twice the area changed the easiest direction's value by 0.15 eV on average (8% of the mean value), and by over 0.1 eV in 7 of 12, and the other direction's by 0.13 eV on average (6% of the mean value), and by over 0.1 eV in 3 of 11. One ordered boundary or interface at 0 K isn't a real one, which is more disordered and has many routes.", "lab_check": "Too few measurements could be compared to pass or fail our migration barriers in conducting compounds. The mean error of r²SCAN was 1.56 eV for 3 loosely measured activation energies of guests in films of TiN (205% of their size, with all of ours too high). Such measurements disagree widely, and a film may have open gaps between its grains.", "clean_boundary": {"method": "r²SCAN", "crystal": "θ phase", "sigma": 5, "disorientation_deg": 36.87, "energy_J_m2": 0.273, "excess_volume_A": 0.07, "work_of_separation_J_m2": 2.49, "roomiest_hole_radius_A": 1.96, "roomiest_hole_radius_in_the_bulk_A": 1.85, "repeat_in_coincidence_cells": 1, "found_by": "A search of 829 trials on interatomic potentials, ranked by the learned PET-MAD, varied the grains' slide, the boundary's number of atoms and its repeat, at the crystal's composition. r²SCAN relaxed the lowest candidates, and this is the lowest of those that ended soundly, or the simplest that ties with it."}, "in_the_perfect_crystal": [{"defect": "C as an interstitial", "searched": {"PET-MAD": {"starts": 31, "forms": 4, "paths": 105}, "r²SCAN": {"forms": 1, "paths": 1, "further_tops_looked_at": 8}}, "forms": [{"form": "A", "C": {"neighbours_A": {"Al": [1.95, 1.95, 1.95, 1.96]}, "next_atom_beyond_those_A": 3.04, "Voronoi_volume_A3": 10.8, "Bader_charge_e": -2.75}, "over_the_lowest_form_eV": {"r²SCAN": 0.0}}], "main_hops": [{"hop": 1, "between_forms": ["A", "A"], "atoms_that_move_A": [["C", 2.4]], "C_at_the_top": {"neighbours_A": {"Al": [1.95, 1.96, 2.09, 2.36, 2.39], "Cu": [2.26, 2.26]}, "next_atom_beyond_those_A": 3.07, "Voronoi_volume_A3": 9.4, "Bader_charge_e": -2.74}, "top_over_its_two_ends_eV": {"r²SCAN": [0.85, 0.85]}, "top_over_the_lowest_form_eV": {"r²SCAN": 0.85}}], "lowest_route_in_any_direction": {"hops_in_a_repeat": 2, "repeat_A": 4.8, "highest_hop": 1, "migration_barrier_eV": {"r²SCAN": 0.85, "PBEsol": 0.72, "RPBE": 0.78}}}], "at_the_boundary": [{"defect": "C as an interstitial", "searched": {"PET-MAD": {"starts": 212, "forms": 52, "paths": 355}, "r²SCAN": {"forms": 15, "paths": 15, "further_tops_looked_at": 30}}, "forms": [{"form": "A", "C": {"height_A": 0.73, "neighbours_A": {"Al": [1.99, 1.99, 2.01, 2.06, 2.07]}, "next_atom_beyond_those_A": 2.91, "Voronoi_volume_A3": 10.2}, "atoms_between_sites": ["Al", "C"], "over_the_lowest_form_eV": {"r²SCAN": 0.0}}, {"form": "B", "C": {"height_A": 0.74, "neighbours_A": {"Al": [1.99, 1.99, 2.01, 2.06, 2.07]}, "next_atom_beyond_those_A": 2.89, "Voronoi_volume_A3": 10.2}, "over_the_lowest_form_eV": {"r²SCAN": 0.01}}, {"form": "C", "C": {"height_A": 0.0, "neighbours_A": {"Al": [1.96, 1.97, 2.1, 2.1, 2.16]}, "next_atom_beyond_those_A": 3.01, "Voronoi_volume_A3": 10.5}, "atoms_between_sites": ["Al", "Al", "C"], "host_atoms_well_off_their_sites": 1, "over_the_lowest_form_eV": {"r²SCAN": 0.04}}, {"form": "D", "C": {"height_A": 0.0, "neighbours_A": {"Al": [1.95, 1.99, 1.99, 2.09, 2.14]}, "next_atom_beyond_those_A": 3.11, "Voronoi_volume_A3": 10.6, "Bader_charge_e": -3.17}, "atoms_between_sites": ["Al", "C"], "host_atoms_well_off_their_sites": 1, "over_the_lowest_form_eV": {"r²SCAN": 0.09}}, {"form": "E", "C": {"height_A": 0.01, "neighbours_A": {"Al": [1.91, 1.95, 1.99, 2.0]}, "next_atom_beyond_those_A": 3.03, "Voronoi_volume_A3": 11.2}, "atoms_between_sites": ["Al", "C"], "host_atoms_well_off_their_sites": 1, "over_the_lowest_form_eV": {"r²SCAN": 0.16}}, {"form": "F", "C": {"height_A": 2.83, "neighbours_A": {"Al": [1.95, 1.95, 1.95, 1.96]}, "next_atom_beyond_those_A": 2.93, "Voronoi_volume_A3": 10.9}, "over_the_lowest_form_eV": {"r²SCAN": 0.19}}, {"form": "G", "C": {"height_A": 0.0, "neighbours_A": {"Al": [1.9, 2.02, 2.14, 2.14, 2.18, 2.19]}, "next_atom_beyond_those_A": 3.21, "Voronoi_volume_A3": 9.2, "Bader_charge_e": -3.38}, "over_the_lowest_form_eV": {"r²SCAN": 0.62}}, {"form": "H", "C": {"height_A": 1.78, "neighbours_A": {"Al": [1.92, 1.97, 1.98, 2.02], "Cu": [2.07]}, "next_atom_beyond_those_A": 2.86, "Voronoi_volume_A3": 9.7}, "over_the_lowest_form_eV": {"r²SCAN": 0.86}}, {"form": "I", "C": {"height_A": 0.4, "neighbours_A": {"Al": [1.99, 2.02, 2.18, 2.19], "Cu": [2.13, 2.13]}, "next_atom_beyond_those_A": 2.85, "Voronoi_volume_A3": 10.2, "Bader_charge_e": -2.53}, "atoms_between_sites": ["Al", "C"], "host_atoms_well_off_their_sites": 1, "over_the_lowest_form_eV": {"r²SCAN": 0.96}}, {"form": "J", "C": {"height_A": 1.78, "neighbours_A": {"Al": [1.99, 2.03, 2.13, 2.29, 2.38], "Cu": [2.2, 2.24]}, "next_atom_beyond_those_A": 3.02, "Voronoi_volume_A3": 9.4, "Bader_charge_e": -2.72}, "over_the_lowest_form_eV": {"r²SCAN": 1.12}}, {"form": "K", "C": {"height_A": 1.08, "neighbours_A": {"Al": [1.93, 2.04, 2.04, 2.18], "Cu": [1.97, 2.26]}, "next_atom_beyond_those_A": 3.12, "Voronoi_volume_A3": 9.3}, "atoms_between_sites": ["Al", "C", "Cu"], "host_atoms_well_off_their_sites": 1, "over_the_lowest_form_eV": {"r²SCAN": 2.04}}], "main_hops": [{"hop": 1, "between_forms": ["B", "E"], "atoms_that_move_A": [["C", 1.18], ["Al", 0.95], ["Al", 0.92]], "C_at_the_top": {"height_A": 0.27, "neighbours_A": {"Al": [1.93, 1.95, 2.05, 2.18, 2.33]}, "next_atom_beyond_those_A": 2.78, "Voronoi_volume_A3": 10.5}, "top_over_its_two_ends_eV": {"r²SCAN": [0.24, 0.1]}, "top_over_the_lowest_form_eV": {"r²SCAN": 0.25}}, {"hop": 2, "between_forms": ["C", "D"], "atoms_that_move_A": [["C", 1.02]], "C_at_the_top": {"height_A": 0.01, "neighbours_A": {"Al": [1.92, 1.98, 1.98, 2.01]}, "next_atom_beyond_those_A": 2.84, "Voronoi_volume_A3": 11.2}, "top_over_its_two_ends_eV": {"r²SCAN": [0.31, 0.25]}, "top_over_the_lowest_form_eV": {"r²SCAN": 0.35}}, {"hop": 3, "between_forms": ["G", "B"], "atoms_that_move_A": [["C", 1.36]], "C_at_the_top": {"height_A": 0.0, "neighbours_A": {"Al": [1.9, 2.02, 2.14, 2.14, 2.18, 2.19]}, "next_atom_beyond_those_A": 3.21, "Voronoi_volume_A3": 9.2, "Bader_charge_e": -3.38}, "top": "Its higher end, as no barrier was found between the two.", "top_over_its_two_ends_eV": {"r²SCAN": [0.0, 0.61]}, "top_over_the_lowest_form_eV": {"r²SCAN": 0.62}}, {"hop": 4, "between_forms": ["G", "A"], "atoms_that_move_A": [["C", 1.38]], "C_at_the_top": {"height_A": 0.0, "neighbours_A": {"Al": [1.9, 2.02, 2.14, 2.14, 2.18, 2.19]}, "next_atom_beyond_those_A": 3.21, "Voronoi_volume_A3": 9.2, "Bader_charge_e": -3.38}, "top": "Its higher end, as no barrier was found between the two.", "top_over_its_two_ends_eV": {"r²SCAN": [0.0, 0.62]}, "top_over_the_lowest_form_eV": {"r²SCAN": 0.62}}, {"hop": 5, "between_forms": ["I", "A"], "atoms_that_move_A": [["C", 2.42]], "C_at_the_top": {"height_A": 0.81, "neighbours_A": {"Al": [1.95, 2.29, 2.31], "Cu": [2.05, 2.06]}, "next_atom_beyond_those_A": 2.59, "Voronoi_volume_A3": 11.0}, "top_over_its_two_ends_eV": {"r²SCAN": [0.57, 1.53]}, "top_over_the_lowest_form_eV": {"r²SCAN": 1.53}}, {"hop": 6, "between_forms": ["J", "I"], "atoms_that_move_A": [["C", 2.55], ["Al", 0.81]], "C_at_the_top": {"height_A": 0.9, "neighbours_A": {"Cu": [1.9, 2.1], "Al": [1.91, 2.05, 2.1]}, "next_atom_beyond_those_A": 2.91, "Voronoi_volume_A3": 10.1, "Bader_charge_e": -2.26}, "top_over_its_two_ends_eV": {"r²SCAN": [0.8, 0.96]}, "top_over_the_lowest_form_eV": {"r²SCAN": 1.92}}, {"hop": 7, "between_forms": ["K", "F"], "atoms_that_move_A": [["C", 2.3], ["Al", 1.05]], "C_at_the_top": {"height_A": 1.08, "neighbours_A": {"Al": [1.93, 2.04, 2.04, 2.18], "Cu": [1.97, 2.26]}, "next_atom_beyond_those_A": 3.12, "Voronoi_volume_A3": 9.3}, "top": "Its higher end, as no barrier was found between the two.", "top_over_its_two_ends_eV": {"r²SCAN": [0.0, 1.85]}, "top_over_the_lowest_form_eV": {"r²SCAN": 2.04}}, {"hop": 8, "between_forms": ["K", "H"], "atoms_that_move_A": [["C", 1.66], ["Al", 1.16]], "C_at_the_top": {"height_A": 1.08, "neighbours_A": {"Al": [1.93, 2.04, 2.04, 2.18], "Cu": [1.97, 2.26]}, "next_atom_beyond_those_A": 3.12, "Voronoi_volume_A3": 9.3}, "top": "Its higher end, as no barrier was found between the two.", "top_over_its_two_ends_eV": {"r²SCAN": [0.0, 1.17]}, "top_over_the_lowest_form_eV": {"r²SCAN": 2.04}}], "lowest_route_along_[001]": {"hops_in_a_repeat": 6, "repeat_A": {"[001]": 4.8, "[1-30]": 0.0}, "highest_hop": 4, "migration_barrier_eV": {"r²SCAN": 0.62, "PBEsol": 0.5, "RPBE": 0.53}}, "lowest_route_along_[1-30]": {"hops_in_a_repeat": 7, "repeat_A": {"[001]": 2.4, "[1-30]": 9.49}, "highest_hop": 8, "migration_barrier_eV": {"r²SCAN": 2.04, "PBEsol": 1.91, "RPBE": 1.73}}}], "result": {"in the perfect crystal": {"migration_barrier_eV": {"r²SCAN": 0.85, "PBEsol": 0.72, "RPBE": 0.78}}, "along [001]": {"migration_barrier_eV": {"r²SCAN": 0.62, "PBEsol": 0.5, "RPBE": 0.53}}, "along [1-30]": {"migration_barrier_eV": {"r²SCAN": 2.04, "PBEsol": 1.91, "RPBE": 1.73}}, "segregation_energy_eV_negative_if_bound": {"r²SCAN": -0.29, "PBEsol": -0.28, "RPBE": -0.23}, "easiest_top_over_the_lowest_state_in_the_perfect_crystal_eV": {"r²SCAN": 0.33, "PBEsol": 0.22, "RPBE": 0.3}, "easiest_direction_less_the_perfect_crystal_eV": {"r²SCAN": -0.23, "PBEsol": -0.22, "RPBE": -0.24}, "agreement": "The methods agree on the sign. In r²SCAN, PBEsol and RPBE the migration barrier is lower along the boundary. They span 0.02 eV, or 8% of the largest.", "with_the_segregation_energy_counted": {"about": "That difference plus the segregation energy is the change in the activation energy of the flux that this defect carries, while it's dilute and in equilibrium with the perfect crystal. A strongly bound one soon fills its sites, and then gains less. Another defect may carry more.", "easiest_direction_less_the_perfect_crystal_eV": {"r²SCAN": -0.52, "PBEsol": -0.49, "RPBE": -0.47}, "agreement": "The methods agree on the sign. In r²SCAN, PBEsol and RPBE that flux has a lower activation energy along the boundary. They span 0.05 eV, or 10% of the largest."}, "log10_rates": {"about": "The common logarithm of (kT/h) exp(−E/kT), per second, with that migration barrier as E. The prefactor is assumed, and entropies and correlation are left out, so it may be off by a few powers of ten. It's for a defect that is already there.", "at_100_C": {"easiest direction": {"r²SCAN": 4.5, "PBEsol": 6.1, "RPBE": 5.7, "spread": 1.6}, "perfect crystal": {"r²SCAN": 1.4, "PBEsol": 3.2, "RPBE": 2.4, "spread": 1.8}}, "at_400_C": {"easiest direction": {"r²SCAN": 8.5, "PBEsol": 9.4, "RPBE": 9.2, "spread": 0.9}, "perfect crystal": {"r²SCAN": 6.8, "PBEsol": 7.8, "RPBE": 7.3, "spread": 1.0}}}}, "structures": {"of": "C as an interstitial, at the boundary, relaxed in r²SCAN", "cell_A": [[9.5995, 0.0, 0.0], [-2.3999, 9.4891, 0.0], [0.0, 0.0, 26.7024]], "boundary_at_z_A": 13.35, "symbols": "Al Al Al Al Cu Cu Al Al Cu Cu Cu Cu Al Al Al Al Al Al Cu Cu Al Al Cu Cu Cu Cu Al Al Al Al Al Al Cu Cu Al Al Al Al Cu Cu Al Al Al Al Cu Cu Al Al Al Al Cu Cu Al Al Al Al Cu Cu Al Al Al Al Al Al Cu Cu Al Al Cu Cu Al Al Al Al Cu Cu Al Al Al Al Cu Cu Al Al Al Al Cu Cu Al Al Al Al Cu Cu Al Al Al Al Al Al Al Al Cu Cu Al Al Al Al Cu Cu Al Al Al Al Cu Cu Al Al Al Al Cu Cu Al Al Al Al Cu Cu Al Al Al Al Al Al Cu Cu Al Al Cu Cu Al Al Al Al Cu Cu Al Al Al Al Cu Cu Al Al Al Al Cu Cu Al Al Al Al Cu Cu Al Al Al Al C", "lowest_form_A": [[4.8, 6.38, 0.0], [4.8, 3.39, 0.0], [2.4, 5.23, 0.0], [2.4, 8.3, 0.0], [1.2, 1.06, 0.0], [3.6, 1.06, 0.0], [4.8, 8.8, 1.51], [2.4, 2.55, 1.64], [5.97, 4.74, 1.99], [3.63, 4.74, 1.99], [3.63, 4.74, 24.72], [5.97, 4.74, 24.72], [2.4, 2.55, 25.06], [4.8, 8.8, 25.19], [9.6, 6.38, 0.0], [9.6, 3.39, 0.0], [7.2, 5.23, 0.0], [7.2, 8.3, 0.0], [6.0, 1.06, 0.0], [8.4, 1.06, 0.0], [9.6, 8.8, 1.51], [7.2, 2.55, 1.64], [10.77, 4.74, 1.99], [8.43, 4.74, 1.99], [8.43, 4.74, 24.72], [10.77, 4.74, 24.72], [7.2, 2.55, 25.06], [9.6, 8.8, 25.19], [4.8, 0.74, 2.24], [2.4, 6.95, 2.27], [4.8, 3.12, 3.52], [4.8, 6.31, 3.61], [5.99, 8.58, 3.78], [3.6, 8.58, 3.78], [2.39, 1.32, 4.08], [2.4, 4.51, 4.21], [2.39, 6.95, 5.35], [4.79, 0.61, 5.45], [1.19, 2.85, 5.72], [3.59, 2.85, 5.72], [4.79, 5.1, 6.0], [4.79, 8.33, 6.04], [2.38, 1.22, 7.28], [2.37, 4.46, 7.28], [3.58, 6.7, 7.58], [5.98, 6.7, 7.61], [2.39, 8.92, 7.88], [4.78, 2.57, 7.96], [4.79, 5.03, 9.09], [4.78, 8.22, 9.26], [3.58, 0.94, 9.51], [1.21, 0.97, 9.58], [2.34, 3.26, 9.64], [2.34, 6.47, 9.76], [4.74, 2.64, 10.94], [2.39, 8.78, 11.1], [3.57, 4.94, 11.24], [1.21, 4.83, 11.28], [4.88, 7.0, 11.71], [2.51, 0.85, 11.87], [2.34, 2.89, 14.02], [2.41, 6.06, 13.31], [4.61, 4.11, 13.28], [4.93, 1.12, 13.48], [6.04, 8.48, 13.37], [3.63, 8.41, 13.37], [2.4, 0.41, 15.05], [4.83, 6.92, 15.0], [1.2, 4.73, 15.36], [3.57, 4.75, 15.36], [2.44, 8.72, 15.65], [4.81, 2.54, 15.79], [2.39, 6.34, 16.89], [2.37, 3.14, 17.0], [1.18, 0.88, 17.21], [3.59, 0.87, 17.23], [4.8, 8.15, 17.45], [4.8, 4.98, 17.56], [4.8, 2.54, 18.76], [2.4, 8.85, 18.86], [5.99, 6.62, 19.08], [3.59, 6.62, 19.1], [2.39, 4.39, 19.38], [2.39, 1.16, 19.45], [4.8, 8.26, 20.66], [4.8, 5.06, 20.71], [3.6, 2.81, 20.98], [1.2, 2.81, 20.99], [4.8, 0.58, 21.26], [2.39, 6.92, 21.33], [2.4, 4.48, 22.49], [2.4, 1.29, 22.64], [3.61, 8.55, 22.92], [6.0, 8.55, 22.92], [4.8, 6.29, 23.08], [4.8, 3.11, 23.19], [2.4, 6.94, 24.44], [4.8, 0.72, 24.46], [9.6, 0.74, 2.24], [7.2, 6.95, 2.27], [9.59, 3.12, 3.51], [9.6, 6.31, 3.61], [10.79, 8.58, 3.78], [8.4, 8.57, 3.78], [7.2, 1.32, 4.08], [7.2, 4.51, 4.22], [7.18, 6.95, 5.37], [9.59, 0.61, 5.45], [5.99, 2.85, 5.74], [8.38, 2.85, 5.74], [9.57, 5.1, 5.99], [9.58, 8.31, 6.03], [7.19, 1.22, 7.32], [7.18, 4.44, 7.36], [8.37, 6.69, 7.61], [10.77, 6.69, 7.56], [7.19, 8.94, 7.89], [9.59, 2.58, 7.96], [9.56, 5.03, 9.1], [9.58, 8.21, 9.25], [8.39, 0.97, 9.57], [5.99, 0.97, 9.59], [7.2, 3.23, 9.76], [7.17, 6.4, 9.83], [9.6, 2.59, 11.06], [7.24, 8.8, 11.11], [8.37, 4.79, 11.37], [6.01, 4.77, 11.4], [9.6, 6.97, 11.7], [7.23, 0.71, 11.85], [7.19, 3.2, 13.31], [7.21, 6.14, 13.35], [9.69, 4.18, 13.3], [9.64, 1.21, 13.37], [10.84, 8.41, 13.35], [8.43, 8.48, 13.34], [7.23, 0.67, 14.93], [9.6, 6.91, 14.97], [6.0, 4.68, 15.24], [8.36, 4.7, 15.27], [7.18, 8.7, 15.64], [9.57, 2.52, 15.7], [7.19, 6.3, 16.85], [7.2, 3.19, 16.99], [6.01, 0.89, 17.2], [8.38, 0.9, 17.19], [9.59, 8.12, 17.44], [9.57, 4.96, 17.56], [9.59, 2.54, 18.76], [7.19, 8.85, 18.85], [10.79, 6.62, 19.1], [8.39, 6.62, 19.09], [7.2, 4.38, 19.36], [7.19, 1.18, 19.44], [9.6, 8.25, 20.66], [9.59, 5.05, 20.71], [8.39, 2.81, 20.98], [6.0, 2.82, 20.98], [9.6, 0.58, 21.25], [7.19, 6.91, 21.33], [7.2, 4.48, 22.49], [7.2, 1.29, 22.64], [8.4, 8.55, 22.92], [10.8, 8.55, 22.92], [9.6, 6.29, 23.09], [9.6, 3.11, 23.2], [7.2, 6.94, 24.44], [9.6, 0.72, 24.46], [3.66, 2.39, 12.62]], "top_of_the_easiest_route_A": [[4.8, 6.38, 0.0], [4.8, 3.39, 0.0], [2.4, 5.23, 0.0], [2.4, 8.3, 0.0], [1.2, 1.06, 0.0], [3.6, 1.06, 0.0], [4.8, 8.8, 1.51], [2.4, 2.55, 1.64], [5.97, 4.74, 1.99], [3.63, 4.74, 1.99], [3.63, 4.74, 24.72], [5.97, 4.74, 24.72], [2.4, 2.55, 25.06], [4.8, 8.8, 25.19], [9.6, 6.38, 0.0], [9.6, 3.39, 0.0], [7.2, 5.23, 0.0], [7.2, 8.3, 0.0], [6.0, 1.06, 0.0], [8.4, 1.06, 0.0], [9.6, 8.8, 1.51], [7.2, 2.55, 1.64], [10.77, 4.74, 1.99], [8.43, 4.74, 1.99], [8.43, 4.74, 24.72], [10.77, 4.74, 24.72], [7.2, 2.55, 25.06], [9.6, 8.8, 25.19], [4.8, 0.73, 2.24], [2.4, 6.95, 2.27], [4.8, 3.11, 3.52], [4.8, 6.3, 3.62], [5.99, 8.56, 3.79], [3.6, 8.57, 3.79], [2.41, 1.31, 4.08], [2.4, 4.49, 4.22], [2.39, 6.93, 5.37], [4.79, 0.59, 5.48], [1.2, 2.83, 5.74], [3.6, 2.83, 5.75], [4.79, 5.07, 6.0], [4.79, 8.3, 6.04], [2.4, 1.2, 7.31], [2.38, 4.4, 7.36], [3.58, 6.67, 7.59], [5.99, 6.66, 7.59], [2.37, 8.9, 7.92], [4.79, 2.55, 7.99], [4.78, 5.01, 9.1], [4.78, 8.23, 9.18], [3.59, 0.93, 9.63], [1.2, 0.89, 9.54], [2.4, 3.15, 9.77], [2.35, 6.34, 9.8], [4.78, 2.58, 11.22], [2.39, 8.68, 11.07], [3.56, 4.8, 11.28], [1.21, 4.66, 11.4], [4.81, 6.98, 11.58], [2.34, 0.58, 11.84], [2.64, 3.03, 13.35], [2.33, 5.98, 13.35], [4.78, 4.7, 13.35], [4.78, 0.78, 13.35], [5.99, 8.35, 13.35], [3.6, 8.24, 13.35], [2.34, 0.57, 14.86], [4.81, 6.98, 15.13], [1.21, 4.67, 15.31], [3.55, 4.81, 15.42], [2.38, 8.68, 15.64], [4.78, 2.59, 15.49], [2.35, 6.34, 16.91], [2.4, 3.15, 16.94], [1.2, 0.89, 17.16], [3.59, 0.93, 17.07], [4.78, 8.23, 17.52], [4.78, 5.01, 17.61], [4.79, 2.55, 18.72], [2.37, 8.9, 18.79], [5.99, 6.66, 19.11], [3.58, 6.67, 19.11], [2.39, 4.4, 19.34], [2.4, 1.2, 19.39], [4.79, 8.3, 20.66], [4.79, 5.07, 20.7], [3.6, 2.83, 20.96], [1.2, 2.83, 20.97], [4.8, 0.59, 21.22], [2.39, 6.93, 21.33], [2.4, 4.49, 22.48], [2.4, 1.31, 22.62], [3.6, 8.56, 22.91], [6.0, 8.56, 22.92], [4.8, 6.3, 23.08], [4.8, 3.12, 23.18], [2.4, 6.95, 24.43], [4.8, 0.73, 24.46], [9.6, 0.73, 2.24], [7.2, 6.95, 2.27], [9.6, 3.11, 3.52], [9.6, 6.3, 3.62], [10.79, 8.57, 3.8], [8.4, 8.56, 3.79], [7.2, 1.31, 4.08], [7.2, 4.49, 4.22], [7.19, 6.94, 5.37], [9.6, 0.59, 5.46], [6.0, 2.83, 5.74], [8.39, 2.82, 5.74], [9.59, 5.07, 5.99], [9.59, 8.29, 6.05], [7.18, 1.2, 7.32], [7.19, 4.4, 7.36], [8.39, 6.64, 7.61], [10.78, 6.65, 7.61], [7.2, 8.89, 7.87], [9.59, 2.53, 7.97], [9.57, 4.96, 9.14], [9.59, 8.16, 9.28], [8.38, 0.91, 9.54], [5.98, 0.95, 9.63], [7.17, 3.17, 9.77], [7.21, 6.36, 9.8], [9.59, 2.47, 11.04], [7.18, 8.73, 11.09], [8.35, 4.66, 11.41], [6.01, 4.81, 11.29], [9.56, 6.84, 11.68], [7.23, 0.59, 11.84], [6.94, 3.06, 13.35], [7.22, 6.03, 13.35], [9.59, 3.9, 13.35], [9.59, 1.1, 13.36], [10.77, 8.24, 13.35], [8.37, 8.33, 13.35], [7.23, 0.59, 14.87], [9.56, 6.84, 15.03], [6.01, 4.81, 15.42], [8.35, 4.66, 15.29], [7.19, 8.73, 15.61], [9.59, 2.47, 15.67], [7.21, 6.36, 16.9], [7.17, 3.17, 16.94], [5.97, 0.95, 17.07], [8.38, 0.91, 17.17], [9.59, 8.16, 17.43], [9.57, 4.96, 17.56], [9.6, 2.54, 18.74], [7.2, 8.89, 18.84], [10.78, 6.65, 19.1], [8.39, 6.64, 19.1], [7.19, 4.4, 19.34], [7.18, 1.2, 19.39], [9.59, 8.29, 20.65], [9.59, 5.07, 20.71], [8.4, 2.82, 20.96], [6.0, 2.83, 20.96], [9.6, 0.59, 21.24], [7.19, 6.94, 21.34], [7.2, 4.49, 22.49], [7.19, 1.31, 22.62], [8.4, 8.56, 22.92], [10.8, 8.57, 22.91], [9.6, 6.3, 23.08], [9.6, 3.12, 23.18], [7.2, 6.95, 24.43], [9.6, 0.73, 24.46], [-4.81, 2.68, 13.36]]}, "notes_on_the_results": {"doubts": ["For C as an interstitial, at the boundary: its lowest form also has Al of the clean cell over 0.7 Å from any site, as when the guest pushes an atom aside or takes its place."]}, "run_times": ["search for forms and paths on the learned potential PET-MAD (169 atoms): 6,056 s on 16 vCPUs (Intel Xeon).", "r²SCAN relaxations of forms, paths and saddles in the DFT code, 53 runs (97 to 169 atoms): 67 to 8,629 s each on 8 vCPUs (AMD EPYC, Intel Xeon).", "search for forms and paths on the learned potential PET-MAD, 19 runs (97 to 169 atoms): 5 to 618 s each on 8 vCPUs (AMD EPYC, Intel Xeon).", "r²SCAN single point, with a search for lower electronic states, in the DFT code, 16 runs (168 to 169 atoms): 29 to 43 s each on one H100.", "PBEsol stresses of the perfect crystal, for its lattice, in the DFT code (6 atoms): 51 s on 16 vCPUs (AMD EPYC).", "PBEsol single point, with a search for lower electronic states, in the DFT code, 5 runs (168 to 169 atoms): 20 to 42 s each on one H100.", "RPBE stresses of the perfect crystal, for its lattice, in the DFT code (6 atoms): 49 s on 16 vCPUs (AMD EPYC).", "RPBE single point, with a search for lower electronic states, in the DFT code, 5 runs (168 to 169 atoms): 20 to 24 s each on one H100.", "r²SCAN single point, with a search for lower electronic states, in the DFT code, 3 runs (96 to 97 atoms): 247 to 390 s each on 8 vCPUs (AMD EPYC, Intel Xeon).", "PBEsol single point, with a search for lower electronic states, in the DFT code, 3 runs (96 to 97 atoms): 158 to 239 s each on 8 vCPUs (AMD EPYC).", "RPBE single point, with a search for lower electronic states, in the DFT code, 3 runs (96 to 97 atoms): 126 to 181 s each on 8 vCPUs (AMD EPYC, Intel Xeon)."]}